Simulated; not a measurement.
{"formula": "Zr2Mn5B4", "space_group": "Fmmm", "property": "plasma frequency and Fermi velocity", "method": {"name": "r²SCAN", "program": "The DFT code and BoltzTraP2 26.3.1", "known_error": "In our tests on 28 metals, its plasma frequencies missed the measured ones by 13% in the median and were mostly too high, most of all in the magnets Fe and FeSn, at 1.7 and 2.6 times the measured."}, "notes": ["BoltzTraP2 interpolated the bands from 404 irreducible k-points. The sums over the Fermi surface are at 300 K, without spin–orbit coupling. The plasma frequency is Drude's, unscreened. All electrons are taken to have one mean free path λ, which isn't calculated. Correlations that make electrons heavier are left out.", "These are the figures of the magnetic order that is given, and can change much with that order.", "The remaining notes are on the crystal's structure and ground state.", "r²SCAN can give a metal moments that are too large, or that the real one lacks, and can choose the wrong order.", "r²SCAN's large moments on Mn made several metals' volumes over 5% too large in our tests."], "caution": "The crystal's structure or ground state is in some doubt; see the notes after the results.", "structure": {"cell": {"a": 4.841, "b": 9.208, "c": 11.358}, "sites": [["Zr", "8i", 0, 0, 0.3573], ["Mn", "4a", 0, 0, 0], ["Mn", "8e", 0.25, 0.25, 0], ["Mn", "8f", 0.25, 0.25, 0.25], ["B", "16m", 0, 0.1194, 0.1445]], "relaxed_in": "r²SCAN", "starting_structure": "a guess, made by putting other elements into a known structure and scaling its cell"}, "values": {"plasma_frequency_eV": 2.39, "rms_fermi_velocity_1e5_m_per_s": 2.32, "resistivity_times_mean_free_path_1e-16_ohm_m2": 22.7, "lowest_plasma_frequency_eV": 1.72, "highest_plasma_frequency_eV": 3.15, "resistivity_times_mean_free_path_along_best_axis_1e-16_ohm_m2": 14.9, "resistivity_times_mean_free_path_along_worst_axis_1e-16_ohm_m2": 39.7}, "ground_state": {"method": "r²SCAN", "program": "dft", "energy_above_hull_meV_per_atom": 226, "magnetic_order": "antiferromagnetic"}, "notes_on_the_results": {"notes": ["The plasma frequency is 3.15 eV along a, 2.06 along b and 1.72 along c, with a root mean square of 2.39. On their own k-mesh, these sums have 0.47 states per eV and atom at the Fermi level.", "The resistivity times λ is 14.9 × 10⁻¹⁶ Ω m² along a, 25.2 along b and 39.7 along c, with a harmonic mean of 22.7.", "The remaining notes are on the crystal's structure and ground state.", "The crystal's relaxation moved far from the starting structure."]}, "run_times": {"this_property": ["r²SCAN single point with band energies, 5 runs (22 atoms, 360 k-points, spin-polarised): from 41 s (bands at 72 k-points) to 90 s (bands at 320 k-points) on 16 vCPUs (AMD EPYC), summing to 6.3 min.", "BoltzTraP2, band interpolation and Boltzmann transport, 3 runs (22 atoms, 16 bands): from 5 s (160 irreducible k-points) to 7 s (404 irreducible k-points) on 4 vCPUs (AMD EPYC), summing to 18 s.", "Together these used 1.7 vCPU-hours."]}}